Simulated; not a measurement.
{"material": "Pnnm RuP₂(101) on F-43m ZnTe(100)", "family": "junctions of semiconductors and insulators", "design": {"substrate": "ZnTe", "film": "RuP2", "fit": 1}, "method": "One abrupt interface between two stoichiometric slabs in vacuum, at 0 K, with the film strained to the substrate. Indices are on the axes of each space group's standard setting. Each crystal was relaxed beforehand in r²SCAN+rVV10 in VASP. The learned potential PET-MAD ranked its faces and endings, and with D3 chose the arrangement, and but for magnetic metals and some other magnets set the film's thinning and inner displacements and each slab's far face, which DFT holds as they are. r²SCAN+rVV10 in our DFT code (PAW, 480 eV, dipole correction) relaxed up to 6 Å on each side of the interface, and the same atoms of each slab alone, for up to three pairs of endings. The values are those of the pair with the highest work of separation less the cost of its two cuts, which is the potential's less what the bare slabs gain in DFT. Band edges are those of the unstrained bulk crystals in HSE06, plus any spin–orbit shift from r²SCAN in VASP, lined up by the atoms' potentials in each slab's middle, and followed to the interface along any field there.", "check_against_measurements": {"summary": "The valence offsets were compared with published measurements on 103 pairs, whatever face was measured, and the conduction offsets on 40, many of them derived from measured gaps. They were 0.91 and 0.93 eV off (root mean square). Half of the valence offsets were within 0.38 eV, but 19 missed by over 1 eV, and the worst by 3.9 eV. Sorted afterwards, those with a face that is said to be made neutral by a partly filled plane, or with a warning of a field, did no better than predicting no change, and those with a gap of over 6 eV were about 1.2 eV off. The work and the dipole are unchecked. About a fifth of the library was added after this comparison: most of its magnets, ordered alloys and semimetals, every crystal of over 24 atoms, and those with Pr, Nd or a noble gas.", "properties": {"valence offset": {"bar": "missed, with a mean error in a change of 0.92 eV, against a bar of 0.35 and 1.76 for predicting no change", "least_change_taken_as_resolved": "0.95 eV"}, "conduction offset": {"bar": "missed, with a mean error in a change of 0.70 eV, against a bar of 0.35 and 1.42 for predicting no change", "least_change_taken_as_resolved": "0.95 eV"}}}, "known_limit": "Our DFT code often warns that a k-mesh, which is shifted off Γ, lacks the crystal's symmetry. For 107 bulk crystals with that warning, the HSE06 gaps were within 0.1 eV of VASP's. Its effect on the slabs is untested.", "warnings": ["Nothing tests how far the two crystals would react in time, or whether this interface could be grown. Other faces, endings or oxygen contents can give very different values."], "caution": "Some of these results are doubtful; see the notes after them.", "substrate": {"formula": "ZnTe", "space_group": "F-43m", "lattice_lengths_A": [6.085, 6.085, 6.085], "face": "(100)", "cells_in_the_ending": 2, "outer_planes_before_relaxing": "Zn, Te₂ at 1.5 Å", "on_the_relaxed_bare_face": "each element's outermost atom lies at a depth of 0.0 Å for Zn and 0.0 Å for Te", "hse06_gap_eV": 2.03, "r2scan_rvv10_gap_without_spin_orbit_coupling_eV": 1.83, "spin_orbit_coupling_included": true, "bare_ionisation_energy_eV": 5.19, "bare_electron_affinity_eV": 3.15}, "film": {"formula": "RuP2", "space_group": "Pnnm", "lattice_lengths_A": [5.105, 5.891, 2.889], "face": "(101)", "cells_in_the_ending": 1, "outer_planes_before_relaxing": "P₂, Ru₂ at 0.4 Å, P₂ at 0.8 Å, P₂ at 2.5 Å", "on_the_relaxed_bare_face": "each element's outermost atom lies at a depth of 0.0 Å for P and 0.3 Å for Ru", "note": "The lattice lengths are the unstrained crystal's, and the bare levels the strained film's.", "hse06_gap_eV": 1.05, "r2scan_rvv10_gap_without_spin_orbit_coupling_eV": 0.61, "spin_orbit_coupling_included": true, "bare_ionisation_energy_eV": 5.62, "bare_electron_affinity_eV": 4.57}, "fit": "1 cell of RuP₂(101) on 2 of ZnTe(100), with [010] along [001], in 37.0 Å² and 78 atoms; the film is strained by +3.8% and +3.3% in the plane and −0.8% along its normal", "values": {"valence_offset_eV": -0.12, "conduction_offset_eV": -1.11, "work_of_separation_J_per_m2": 1.24, "shortest_distance_across_A": 2.29, "interface_dipole_eV": 0.31, "alignment": "between types I and II, as the two valence edges are nearly level"}, "standard_errors": {}, "definitions": {"valence_offset_eV": "The film's valence edge less the substrate's.", "conduction_offset_eV": "The film's conduction edge less the substrate's.", "work_of_separation_J_per_m2": "The energy to part the interface into two relaxed slabs, with the film still strained.", "shortest_distance_across_A": "The shortest distance between an atom of the substrate and one of the film.", "interface_dipole_eV": "How far joining raises the film's levels against the substrate's, from where a common vacuum level puts them."}, "search": ["the learned potential PET-MAD, with D3's dispersion, relaxed 32 placings of 2 pairs of endings, and has a work of separation of 1.24 J/m² for this one", "ZnTe(100) is made neutral by a partly filled outer plane, and ends, before relaxing and in 2 cells of its face, in Zn, Te₂ at 1.5 Å", "RuP₂ ends, before relaxing and in one cell of its face, in P₂, Ru₂ at 0.4 Å, P₂ at 0.8 Å, P₂ at 2.5 Å"], "other_endings": ["in the same DFT with ZnTe ending in Te, Zn₂ at 1.5 Å, which ranks 0.40 J/m² behind: valence offset −0.15 eV, conduction offset −1.14 eV, dipole −0.70 eV and work of separation 1.07 J/m², with a bare ionisation energy of 6.17 eV for ZnTe and P–Te nearest across (its joined cell's furthest atom, of Zn, moved 1.34 Å; less sure, for states deep in a bare slab's gap and a rearranged joined cell)"], "bonding": "shortest distance across 2.29 Å (P–Zn, the film's atom first); contacts within 1.17 times their covalent radii and 0.7 Å of both atoms' shortest: P–Zn 2.7 per nm² at 2.29 Å, Ru–Te 5.4 per nm² at 2.77–2.82 Å, Ru–Zn 2.7 per nm² at 2.85 Å", "structure": {"cell_A": [[4.303, 4.303, 0.0], [-4.303, 4.303, 0.0], [0.0, 0.0, 51.2]], "symbols": "Zn Te Te Zn Zn Te Te Zn Zn Te Te Zn Zn Te Te Zn Zn Te Te Zn Zn Te Te Zn P P Ru Ru P P P P Ru Ru P P P P Ru Ru P P P P Ru Ru P P P P Ru Ru P P P P Ru Ru P P P P Ru Ru P P P P Ru Ru P P P P Ru Ru P P", "substrate_atoms": 24, "positions_from_the_learned_potential_A": [[-0.0, 0.01, 6.52], [0.0, 6.18, 6.57], [0.0, 2.44, 6.57], [-2.15, 6.45, 8.16], [-2.15, 2.15, 8.16], [-2.16, 4.3, 9.7], [2.17, 4.3, 9.7], [-4.3, 4.3, 11.22], [0.0, 4.3, 11.22], [0.0, 6.45, 12.74], [0.0, 2.15, 12.74], [2.15, 2.15, 14.27], [-2.15, 2.15, 14.27], [-2.15, 4.3, 15.79], [2.15, 4.3, 15.79], [-4.3, 4.3, 17.31], [0.0, 4.3, 17.31], [-0.06, 6.44, 18.82], [-0.0, 2.17, 18.84], [2.13, 2.19, 20.43], [2.08, 6.41, 20.3], [-2.22, 4.25, 21.85], [2.63, 4.37, 21.85], [0.19, 3.8, 22.48], [3.59, 3.69, 44.68], [-1.86, 2.53, 44.67], [-2.92, 4.62, 44.34], [1.5, 4.74, 44.34], [-0.71, 5.76, 44.21], [0.37, 2.53, 44.2], [2.53, 4.66, 42.35], [-2.84, 3.59, 42.35], [0.38, 1.46, 41.94], [0.36, 5.74, 41.94], [-1.79, 6.8, 41.57], [-0.68, 3.61, 41.57], [1.48, 5.73, 39.87], [-3.9, 4.63, 39.88], [-0.68, 2.49, 39.48], [-0.68, 6.79, 39.48], [1.47, 3.57, 39.08], [-1.76, 4.66, 39.07], [0.43, 6.77, 37.38], [-0.65, 1.37, 37.39], [-1.72, 3.54, 36.98], [2.58, 3.54, 36.98], [0.42, 4.61, 36.59], [-2.8, 5.7, 36.58], [-0.61, 7.82, 34.89], [-1.69, 2.42, 34.89], [-2.77, 4.58, 34.49], [1.54, 4.58, 34.49], [-0.62, 5.65, 34.09], [0.46, 2.44, 34.09], [2.65, 4.56, 32.39], [-2.73, 3.46, 32.4], [0.49, 1.32, 32.0], [0.49, 5.62, 32.0], [-1.67, 6.7, 31.6], [-0.59, 3.49, 31.59], [1.61, 5.6, 29.9], [-3.78, 4.5, 29.91], [-0.55, 2.37, 29.5], [-0.55, 6.67, 29.5], [1.59, 3.44, 29.11], [-1.63, 4.53, 29.1], [0.56, 6.69, 27.43], [-0.55, 1.24, 27.42], [-1.63, 3.4, 27.03], [2.72, 3.43, 27.02], [0.51, 4.57, 26.55], [-2.7, 5.55, 26.61], [-0.43, 7.7, 24.89], [-1.54, 2.26, 24.9], [-2.56, 4.44, 24.61], [1.73, 4.4, 24.54], [-0.41, 5.46, 24.51], [0.61, 2.23, 24.21]], "relaxed_positions_A": [[-0.0, 0.01, 6.52], [0.0, 6.18, 6.57], [0.0, 2.44, 6.57], [-2.15, 6.45, 8.16], [-2.15, 2.15, 8.16], [-2.16, 4.3, 9.7], [2.17, 4.3, 9.7], [-4.3, 4.3, 11.22], [0.0, 4.3, 11.22], [0.0, 6.45, 12.74], [0.0, 2.15, 12.74], [2.15, 2.15, 14.27], [-2.15, 2.15, 14.27], [-2.15, 4.3, 15.79], [2.15, 4.3, 15.79], [-4.3, 4.3, 17.31], [0.0, 4.3, 17.31], [-0.08, 6.45, 18.82], [-0.02, 2.16, 18.83], [2.11, 2.2, 20.45], [2.05, 6.41, 20.31], [-2.12, 4.26, 21.83], [2.69, 4.42, 21.88], [0.29, 3.51, 22.24], [3.65, 3.65, 44.65], [-1.8, 2.5, 44.65], [-2.86, 4.59, 44.32], [1.57, 4.71, 44.32], [-0.65, 5.72, 44.18], [0.43, 2.5, 44.18], [2.59, 4.63, 42.32], [-2.78, 3.55, 42.33], [0.45, 1.42, 41.91], [0.42, 5.7, 41.91], [-1.73, 6.76, 41.54], [-0.62, 3.57, 41.54], [1.54, 5.7, 39.85], [-3.84, 4.6, 39.85], [-0.62, 2.46, 39.45], [-0.62, 6.76, 39.45], [1.53, 3.53, 39.05], [-1.69, 4.62, 39.05], [0.5, 6.74, 37.35], [-0.58, 1.34, 37.36], [-1.66, 3.5, 36.96], [2.64, 3.5, 36.96], [0.49, 4.58, 36.56], [-2.74, 5.67, 36.55], [-0.55, 7.78, 34.86], [-1.62, 2.38, 34.87], [-2.7, 4.55, 34.46], [1.6, 4.55, 34.46], [-0.56, 5.62, 34.07], [0.52, 2.41, 34.06], [2.71, 4.52, 32.37], [-2.67, 3.43, 32.37], [0.56, 1.29, 31.97], [0.56, 5.59, 31.97], [-1.6, 6.66, 31.57], [-0.52, 3.45, 31.56], [1.67, 5.57, 29.87], [-3.71, 4.47, 29.88], [-0.49, 2.33, 29.48], [-0.49, 6.63, 29.48], [1.66, 3.4, 29.08], [-1.57, 4.5, 29.07], [0.64, 6.62, 27.4], [-0.49, 1.23, 27.37], [-1.55, 3.37, 27.01], [2.76, 3.39, 26.97], [0.6, 4.45, 26.61], [-2.64, 5.53, 26.6], [-0.42, 7.73, 24.83], [-1.51, 2.29, 24.84], [-2.5, 4.46, 24.57], [1.71, 4.44, 24.52], [-0.42, 5.46, 24.42], [0.61, 2.26, 24.13]], "largest_force_eV_per_A": 0.065}, "notes_on_the_results": {"warnings": ["ZnTe's bare levels, and so the dipole, are those of its partly filled plane, and may be far from a real surface's. So may the line-up, where the crystals hardly bond.", "Alone, the slab of RuP₂ has states deep in its gap, as a face that isn't fully reconstructed does. Its bare levels, the dipole and the work may therefore be far from a real surface's, and so may the line-up where the crystals hardly bond.", "The joined cell has rearranged, moving an atom of Zn in ZnTe by 1.4 Å, and another search could end elsewhere.", "Alone, the slab of ZnTe has rearranged, moving an atom of Zn by 1.4 Å. Its bare levels are that slab's, and the work is measured against it."]}, "run_times": ["structure search with the learned potential PET-MAD and D3 (78 atoms): 164 s on 16 vCPUs (Intel Xeon).", "r²SCAN+rVV10 potentials and edges of a bulk crystal in our DFT code, 2 runs (2 to 6 atoms): 4 to 6 s each on 16 vCPUs (AMD EPYC).", "HSE06 band edges of a bulk crystal in our DFT code, 2 runs (2 to 6 atoms): 5 to 26 s each on 16 vCPUs (AMD EPYC, Intel Xeon).", "r²SCAN+rVV10 relaxation of a slab in our DFT code, 5 runs (24 to 78 atoms): 34 to 1,599 s each on 16 vCPUs (AMD EPYC).", "r²SCAN+rVV10 single point of a slab in our DFT code, 5 runs (24 to 78 atoms): 18 to 175 s each on 16 vCPUs (AMD EPYC, Intel Xeon)."]}